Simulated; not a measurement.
{"property": "energy of slip along a plane", "host": "Ir", "host_structure": "fcc", "slip": "slip by 1/6[1 1 -2] on (1 1 1), beside an intrinsic fault, as in twinning", "series": ["The slip by 1/6[1 1 -2] on (1 1 1), beside an intrinsic fault, as in twinning in fcc crystals", "Slip in fcc Ir"], "definition": "It's the generalised stacking-fault energy: the excess over the perfect crystal, for each unit of area, as the crystal above a plane slips on that below. Its highest value is the unstable fault energy, and isn't a dislocation's Peierls barrier. On the straight path the atoms and the cell relax only along the normal. No atom relaxes along the vector, and the plane keeps its smallest cell, so a lower route may exist.", "method": "r²SCAN, with plane waves and PAW, in a leaning periodic cell of 10 atoms with no vacuum, and one slip plane in its 22 Å. The learned potential PET-MAD mapped 77 shifts, up to 0.6 Å to either side of the straight path. It found no route over 4% lower, and r²SCAN's top fell by under 2% when it was shaken and freed sideways. The plane waves faded out smoothly about a cutoff of 570 eV, with Gaussian smearing of 0.2 eV, and energies are taken to zero width. It was relaxed on 17×17×2 k-points, and its energy is on 32×32×4. The DFT code's search for lower electronic states ran on each final structure, and included magnetic ones. PBEsol, RPBE and LDA repeated the highest points and the end as single points on r²SCAN's structures, at 330, 330 and 330 eV. The structures were scaled by 0.996 for PBEsol, 1.011 for RPBE and 0.991 for LDA, which brings the pure host to that functional's own volume. There is no spin–orbit coupling, and no vibration or temperature. Neighbours are listed out to 3.32 Å, or to 1.22 times the nearest one's distance if that is more.", "known_errors": "The energy of slip hasn't been checked against measurements. Cells half as long again moved six curves' tops by 0.3% on average. A search on a wider grid, with about four times the points, found no lower unbroken path for any of 20 curves drawn at random.", "geometry_r2SCAN": {"vector_in_the_printed_cells_ang": [1.36, 0.785, 0.0], "its_length_ang": 1.57, "gap_between_the_atomic_planes_ang": 2.22}, "straight_path": {"highest_energy_mJ_per_m2": {"r2SCAN": 988, "PBEsol": 970, "RPBE": 859, "LDA": 997}, "agreement": "The methods agree on the sign. They span 138, or 14% of their mean size.", "its_share_of_the_vector": 0.5, "steepest_slope_r2SCAN_GPa": 11.34, "curve_r2SCAN": {"share_of_the_vector": [0.0, 0.1, 0.2, 0.3, 0.4, 0.5, 0.6, 0.7, 0.8, 0.9, 1.0], "energy_mJ_per_m2": [438, 513, 678, 844, 953, 988, 944, 825, 654, 485, 409], "restoring_stress_GPa": [0.0, 8.59, 11.24, 9.04, 4.68, -0.28, -5.22, -9.5, -11.53, -8.72, 0.0], "expansion_along_the_normal_ang": [0.01, 0.02, 0.04, 0.06, 0.08, 0.08, 0.07, 0.06, 0.03, 0.01, 0.0], "shortest_distance_across_the_plane_ang": ["Ir–Ir 2.72", "Ir–Ir 2.69", "Ir–Ir 2.68", "Ir–Ir 2.68", "Ir–Ir 2.68", "Ir–Ir 2.69", "Ir–Ir 2.68", "Ir–Ir 2.68", "Ir–Ir 2.68", "Ir–Ir 2.69", "Ir–Ir 2.72"]}, "at_the_highest_point_r2SCAN": {"on_the_coarser_mesh_mJ_per_m2": 1015, "nearest_inequivalent_atoms": [{"element": "Ir", "height_ang": -3.38, "neighbours_ang": "12 Ir at 2.720", "bader_charge_e": -0.01}, {"element": "Ir", "height_ang": -1.16, "neighbours_ang": "2 Ir at 2.686, 9 Ir at 2.719, 2 Ir at 3.303", "bader_charge_e": -0.01}, {"element": "Ir", "height_ang": 1.16, "neighbours_ang": "2 Ir at 2.686, 3 Ir at 2.710, 6 Ir at 2.719, 2 Ir at 3.303", "bader_charge_e": -0.01}, {"element": "Ir", "height_ang": 3.37, "neighbours_ang": "3 Ir at 2.710, 9 Ir at 2.718", "bader_charge_e": 0.02}], "cell_ang": [[2.719, 0.0, 0.0], [1.359, 2.355, 0.0], [-0.68, -0.392, 22.281]], "atoms_ang": ["Ir 1.359 0.785 1.069", "Ir 2.719 1.570 3.292", "Ir 0.000 0.000 5.503", "Ir 1.359 0.785 7.726", "Ir 0.000 0.000 9.947", "Ir 2.039 1.177 12.264", "Ir 3.399 1.962 14.472", "Ir 0.680 0.392 16.689", "Ir 2.039 1.177 18.909", "Ir 3.399 1.962 21.130"]}}, "energy_at_the_straight_path's_end_mJ_per_m2": {"r2SCAN": 409, "PBEsol": 365, "RPBE": 336, "LDA": 376}, "perfect_crystal_r2SCAN": {"space_group": "Fm-3m (225)", "unstrained_cell_to_which_the_indices_refer": {"a_ang": 3.845, "b_ang": 3.845, "c_ang": 3.845, "alpha": 90.0, "beta": 90.0, "gamma": 90.0}, "bulk_modulus_at_fixed_shape_and_sites_GPa": 377, "atoms": [{"element": "Ir", "neighbours_ang": "12 Ir at 2.719", "bader_charge_e": 0.0}]}, "run_times": ["r²SCAN relaxation of the perfect crystal, in the DFT code (1 atoms): 14 s on 8 vCPUs (AMD EPYC).", "a search of paths of slip on the learned potential PET-MAD (6 atoms): 20 s on 16 vCPUs (Intel Xeon).", "r²SCAN single points of the perfect crystal, in the DFT code (10 atoms): 247 s on 8 vCPUs (AMD EPYC).", "r²SCAN relaxations and single points along a slip, in the DFT code (10 atoms): 1,751 s on 16 vCPUs (AMD EPYC).", "r²SCAN relaxations and single points along a slip, in the DFT code, in which at least one calculation stopped for want of memory (10 atoms): 336 s on 16 vCPUs (AMD EPYC).", "PBEsol search for the perfect crystal's volume, in the DFT code (1 atoms): 5 s on 8 vCPUs (AMD EPYC).", "PBEsol single points on r²SCAN's structures, in the DFT code (10 atoms): 90 s on 16 vCPUs (AMD EPYC).", "RPBE search for the perfect crystal's volume, in the DFT code (1 atoms): 4 s on 8 vCPUs (AMD EPYC).", "RPBE single points on r²SCAN's structures, in the DFT code (10 atoms): 107 s on 16 vCPUs (AMD EPYC).", "LDA search for the perfect crystal's volume, in the DFT code (1 atoms): 4 s on 8 vCPUs (AMD EPYC).", "LDA single points on r²SCAN's structures, in the DFT code (10 atoms): 107 s on 16 vCPUs (AMD EPYC)."]}